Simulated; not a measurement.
{"formula": "Y2Pt8Sb", "space_group": "Amm2", "property": "orbital make-up of the electronic states", "method": {"name": "r²SCAN, with Löwdin's projections of the states", "program": "our DFT code", "known_error": "In our tests on 61 crystals, our DFT code and VASP agreed within 0.05 eV on a centre and 1 point on a share nine times in ten, but another choice of orbitals often changes a share by 10 to 60% of itself, and typically moves a centre by 0.1 eV, or by 0.3 for an early metal's d and 0.7 for a metal's p."}, "notes": ["Our DFT code projects the states on free atoms' orbitals, made orthogonal by Löwdin's method, and our own script averages over energy, so counts and shares are approximate.", "A shell's centre is the mean energy of the middle 80% of its filled states, over all its element's atoms, and its marks are the means around their 10% and 90% points. Its count includes its share of the bonds, so a formally empty shell has one too.", "Energies are from the Fermi level, and states are counted down to −12 eV, or −17 for Y 4d, Sb 5s and Sb 5p. A shell may have gaps between its marks, so its centre is a mean and needn't be a level. Weight in a distant band can pull a mark far out, and the centre too.", "Densities of states are of both spins, and are converged to about 5%, except beside narrow peaks and in dips. Those at the Fermi level are averaged over about 0.1 eV, so beside a steep edge they take in its tail.", "The rest of the states lies in shells that aren't named, such as most elements' outer s, or in no orbital, as between the atoms. Most metals' empty p shells aren't projected on, so their neighbours' counts and shares take in part of that weight.", "The d shell of Y is wide enough to take in part of the neighbours' states, so its weight in the filled states and at the Fermi level can be too high.", "These states are calculated without spin–orbit coupling, which would split Pt 5d and Sb 5p."], "structure": {"cell": {"a": 4.259, "b": 17.435, "c": 5.702}, "sites": [["Y", "4d", 0, 0.1318, 0], ["Pt", "2a", 0, 0, 0.3841], ["Pt", "2b", 0.5, 0, 0.0855], ["Pt", "4d", 0, 0.2034, 0.4686], ["Pt", "4e", 0.5, 0.1169, 0.4008], ["Pt", "4e", 0.5, 0.2405, 0.7205], ["Sb", "2b", 0.5, 0, 0.6617]], "relaxed_in": "r²SCAN", "starting_structure": "a guess, made by putting other elements into a structure that a learned potential had relaxed, and scaling its cell"}, "values": {"filled_shells": {"Y 4d": {"electrons_per_atom": 1.9, "centre_eV": -3.15, "lower_mark_eV": -6.1, "upper_mark_eV": -0.7}, "Pt 5d": {"electrons_per_atom": 9.0, "centre_eV": -3.43, "lower_mark_eV": -5.7, "upper_mark_eV": -1.2}, "Sb 5s": {"electrons_per_atom": 1.6, "centre_eV": -10.68, "lower_mark_eV": -11.8, "upper_mark_eV": -4.0}, "Sb 5p": {"electrons_per_atom": 3.3, "centre_eV": -4.6, "lower_mark_eV": -7.1, "upper_mark_eV": -1.1}}, "states_at_the_fermi_level_per_eV_per_atom": 0.42, "mean_states_per_eV_per_atom_in_ranges_from_the_fermi_level": {"−1.5 to 0 eV": 0.75, "−0.3 to 0 eV": 0.51, "0 to 0.3 eV": 0.41, "0 to 1.5 eV": 0.45}, "shares_at_the_fermi_level_percent": {"Pt 5d": 62, "Y 4d": 11, "Sb 5p": 6, "Sb 5s": 1, "the rest": 19}, "states_at_the_fermi_level_per_eV_per_atom_of_its_element": {"Y 4d": 0.26, "Pt 5d": 0.35, "Sb 5s": 0.062, "Sb 5p": 0.29}}, "ground_state": {"method": "r²SCAN", "program": "our DFT code", "energy_above_hull_meV_per_atom": 88, "magnetic_order": "none"}, "notes_on_the_results": {"notes": ["Within 1.5 eV of the Fermi level the density of states, per eV and atom and averaged over about 0.1 eV, is highest (1.16) at the lower end of that range. Within 1.5 eV of the Fermi level it is lowest (0.32) at the upper end of that range."]}, "run_times": {"this_property": ["Our DFT code, r²SCAN single point with density of states (11 atoms, 392 k-points, 2,304-point k-mesh for the density of states): 3.0 min on 16 vCPUs (Intel Xeon)."]}}